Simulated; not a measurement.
{"material": "P-3m1 Ge₂Sb₂Te₅(0001) on C2/m Lu₂Si₂O₇(010)", "family": "junctions of semiconductors and insulators", "design": {"substrate": "Lu2Si2O7", "film": "Ge2Sb2Te5", "fit": 1}, "method": "One abrupt interface between two stoichiometric slabs in vacuum, at 0 K, with the film strained to the substrate. Indices are on the axes of each space group's standard setting. Each crystal was relaxed beforehand in r²SCAN+rVV10 in VASP. The learned potential PET-MAD ranked its faces and endings, and with D3 chose the arrangement, and but for magnetic metals and some other magnets set the film's thinning and inner displacements and each slab's far face, which DFT holds as they are. r²SCAN+rVV10 in our DFT code (PAW, 480 eV, dipole correction) relaxed up to 6 Å on each side of the interface, and the same atoms of each slab alone, for up to three pairs of endings. The values are those of the pair with the highest work of separation less the cost of its two cuts, which is the potential's less what the bare slabs gain in DFT. Band edges are those of the unstrained bulk crystals in HSE06, plus any spin–orbit shift from r²SCAN in VASP, lined up by the atoms' potentials in each slab's middle, and followed to the interface along any field there.", "check_against_measurements": {"summary": "The valence offsets were compared with published measurements on 103 pairs, whatever face was measured, and the conduction offsets on 40, many of them derived from measured gaps. They were 0.91 and 0.93 eV off (root mean square). Half of the valence offsets were within 0.38 eV, but 19 missed by over 1 eV, and the worst by 3.9 eV. Sorted afterwards, those with a face that is said to be made neutral by a partly filled plane, or with a warning of a field, did no better than predicting no change, and those with a gap of over 6 eV were about 1.2 eV off. The work and the dipole are unchecked. About a fifth of the library was added after this comparison: most of its magnets, ordered alloys and semimetals, every crystal of over 24 atoms, and those with Pr, Nd or a noble gas.", "properties": {"valence offset": {"bar": "missed, with a mean error in a change of 0.92 eV, against a bar of 0.35 and 1.76 for predicting no change", "least_change_taken_as_resolved": "0.95 eV"}, "conduction offset": {"bar": "missed, with a mean error in a change of 0.70 eV, against a bar of 0.35 and 1.42 for predicting no change", "least_change_taken_as_resolved": "0.95 eV"}}}, "known_limit": "Where our DFT code holds a lanthanide's 4f shell in the core, it uses pslibrary's PAW files with an added f projector. That projector was set by agreement with VASP, so a repeat in VASP isn't wholly independent.", "warnings": ["Spin–orbit coupling may close or invert Ge₂Sb₂Te₅'s gap, which these edges don't allow for, so they may be out by a few tenths of an eV.", "The 4f electrons of Lu are held in the core, as for a trivalent atom, by pslibrary's PAW files with an added f projector that was set by agreement with VASP.", "Ge₂Sb₂Te₅ is a small ordered cell, which stands for a crystal whose mixed atoms are usually disordered. Its gap and band edges may differ from a random one's by a few tenths of an eV.", "Nothing tests how far the two crystals would react in time, or whether this interface could be grown. Other faces, endings or oxygen contents can give very different values."], "substrate": {"formula": "Lu2Si2O7", "space_group": "C2/m", "lattice_lengths_A": [6.701, 8.735, 4.699], "face": "(010)", "cells_in_the_ending": 1, "outer_planes_before_relaxing": "Lu, O₂ at 0.3 Å, Si₂O₃ at 1.7 Å", "on_the_relaxed_bare_face": "each element's outermost atom lies at a depth of 0.0 Å for Lu, 0.0 Å for O and 1.4 Å for Si", "hse06_gap_eV": 6.72, "r2scan_rvv10_gap_without_spin_orbit_coupling_eV": 5.47, "spin_orbit_coupling_included": true, "bare_ionisation_energy_eV": 6.61, "bare_electron_affinity_eV": -0.11}, "film": {"formula": "Ge2Sb2Te5", "space_group": "P-3m1", "lattice_lengths_A": [4.243, 4.243, 17.33], "face": "(0001)", "cells_in_the_ending": 1, "outer_planes_before_relaxing": "Te, Sb at 1.7 Å", "on_the_relaxed_bare_face": "each element's outermost atom lies at a depth of 0.0 Å for Te, 1.7 Å for Sb and 5.4 Å for Ge", "note": "The lattice lengths are the unstrained crystal's, and the bare levels the strained film's.", "hse06_gap_eV": 0.33, "r2scan_rvv10_gap_without_spin_orbit_coupling_eV": 0.37, "spin_orbit_coupling_included": true, "bare_ionisation_energy_eV": 4.69, "bare_electron_affinity_eV": 4.36}, "fit": "6 cells of Ge₂Sb₂Te₅(0001) on 3 of Lu₂Si₂O₇(010), with [1-100] along [101], in 92.4 Å² and 273 atoms; the film is strained by +3.4% and −4.5% in the plane and +1.1% along its normal", "values": {"valence_offset_eV": 2.18, "conduction_offset_eV": -4.21, "work_of_separation_J_per_m2": 0.44, "shortest_distance_across_A": 3.03, "interface_dipole_eV": 0.26, "alignment": "straddling (type I), with the lower conduction edge in Ge₂Sb₂Te₅ and the higher valence edge in Ge₂Sb₂Te₅"}, "standard_errors": {}, "definitions": {"valence_offset_eV": "The film's valence edge less the substrate's.", "conduction_offset_eV": "The film's conduction edge less the substrate's.", "work_of_separation_J_per_m2": "The energy to part the interface into two relaxed slabs, with the film still strained.", "shortest_distance_across_A": "The shortest distance between an atom of the substrate and one of the film.", "interface_dipole_eV": "How far joining raises the film's levels against the substrate's, from where a common vacuum level puts them."}, "search": ["the learned potential PET-MAD, with D3's dispersion, relaxed 32 placings, and has a work of separation of 0.50 J/m² for this one", "Lu₂Si₂O₇ ends, before relaxing and in one cell of its face, in Lu, O₂ at 0.3 Å, Si₂O₃ at 1.7 Å", "Ge₂Sb₂Te₅ ends, before relaxing and in one cell of its face, in Te, Sb at 1.7 Å"], "other_endings": [], "bonding": "shortest distance across 3.03 Å (Te–O, the film's atom first); contacts within 1.17 times their covalent radii and 0.7 Å of both atoms' shortest: Te–Lu 4.3 per nm² at 3.11–3.36 Å", "structure": {"cell_A": [[3.291, 6.552, 0.0], [-10.807, 6.552, 0.0], [0.0, 0.0, 69.12]], "symbols": "Lu O O Si Si O O O O O Lu Lu O O Si Si O O O O O Lu Lu O O Si Si O O O O O Lu Lu O O Si Si O O O O O Lu Lu O O Si Si O O O O O Lu Lu O O Si Si O O O O O Lu Lu O O Si Si O O O O O Lu Lu O O Si Si O O O O O Lu Lu O O Si Si O O O O O Lu Lu O O Si Si O O O O O Lu Lu O O Si Si O O O O O Lu Lu O O Si Si O O O O O Lu Lu O O Si Si O O O O O Lu Lu O O Si Si O O O O O Lu Lu O O Si Si O O O O O Lu Te Sb Te Ge Te Ge Te Sb Te Te Sb Te Ge Te Ge Te Sb Te Te Sb Te Ge Te Ge Te Sb Te Te Sb Te Ge Te Ge Te Sb Te Te Sb Te Ge Te Ge Te Sb Te Te Sb Te Ge Te Ge Te Sb Te Te Sb Te Ge Te Ge Te Sb Te Te Sb Te Ge Te Ge Te Sb Te Te Sb Te Ge Te Ge Te Sb Te Te Sb Te Ge Te Ge Te Sb Te Te Sb Te Ge Te Ge Te Sb Te Te Sb Te Ge Te Ge Te Sb Te", "substrate_atoms": 165, "positions_from_the_learned_potential_A": [[-2.12, 9.82, 7.0], [-5.29, 8.32, 7.0], [-6.92, 4.79, 7.0], [-7.71, 5.12, 8.36], [-4.5, 7.98, 8.36], [-3.76, 6.55, 8.38], [-5.69, 10.63, 8.52], [-3.23, 9.02, 8.53], [-6.79, 5.02, 9.73], [-5.42, 8.08, 9.73], [-5.4, 3.28, 10.21], [-6.11, 6.55, 11.12], [-6.11, 11.39, 11.54], [-2.82, 8.26, 11.53], [-3.73, 8.38, 12.87], [-5.19, 11.28, 12.87], [-4.46, 9.83, 12.87], [-4.94, 7.29, 12.87], [-7.27, 5.81, 12.87], [-2.81, 8.27, 14.21], [-6.12, 11.38, 14.21], [-6.11, 6.55, 14.55], [-6.81, 9.83, 15.55], [-5.41, 8.11, 15.9], [-6.8, 5.0, 15.9], [-7.73, 5.1, 17.24], [-4.49, 8.0, 17.24], [-3.76, 6.55, 17.24], [-5.65, 10.57, 17.24], [-3.28, 9.09, 17.24], [-6.8, 5.0, 18.58], [-5.41, 8.11, 18.58], [-6.81, 9.83, 18.92], [-6.11, 6.55, 19.92], [-6.12, 11.38, 20.27], [-2.81, 8.27, 20.27], [-3.73, 8.38, 21.6], [-5.19, 11.28, 21.6], [-4.46, 9.83, 21.6], [-4.94, 7.29, 21.6], [-7.27, 5.81, 21.6], [-2.81, 8.27, 22.94], [-6.1, 11.4, 22.94], [-6.11, 6.55, 23.36], [-6.79, 9.83, 24.27], [-5.4, 8.1, 24.71], [-6.78, 5.0, 24.74], [-7.7, 5.11, 26.1], [-4.52, 7.98, 26.1], [-3.77, 6.54, 26.07], [-5.68, 10.64, 25.96], [-3.25, 9.02, 26.0], [-6.9, 4.81, 27.46], [-5.38, 8.26, 27.42], [-6.84, 9.84, 27.49], [-6.82, 9.82, 7.0], [0.82, 1.76, 7.0], [-8.33, 11.34, 7.0], [1.69, 5.12, 8.36], [-9.2, 7.98, 8.36], [-8.46, 6.55, 8.38], [0.42, 4.08, 8.52], [-7.93, 9.02, 8.53], [-8.2, 11.57, 9.73], [0.69, 1.53, 9.73], [-6.81, 9.83, 10.21], [3.29, 6.55, 11.12], [-0.0, 4.84, 11.54], [-7.52, 8.26, 11.53], [-8.43, 8.38, 12.87], [0.92, 4.73, 12.87], [1.65, 3.28, 12.87], [-9.64, 7.29, 12.87], [2.13, 5.81, 12.87], [-7.51, 8.27, 14.21], [-0.01, 4.83, 14.21], [-0.0, 0.0, 14.55], [-0.7, 3.28, 15.55], [0.69, 1.55, 15.9], [-8.21, 11.55, 15.9], [1.67, 5.1, 17.24], [-9.19, 8.0, 17.24], [-8.46, 6.55, 17.24], [0.46, 4.02, 17.24], [-7.98, 9.09, 17.24], [-8.21, 11.55, 18.58], [0.69, 1.55, 18.58], [-0.7, 3.28, 18.92], [-0.0, 0.0, 19.92], [-0.01, 4.83, 20.27], [-7.51, 8.27, 20.27], [-8.43, 8.38, 21.6], [0.92, 4.73, 21.6], [-9.16, 9.83, 21.6], [-9.64, 7.29, 21.6], [2.13, 5.81, 21.6], [-7.51, 8.27, 22.93], [-0.01, 4.83, 22.93], [3.29, 6.55, 23.35], [-0.73, 3.27, 24.28], [0.7, 1.53, 24.7], [-8.21, 11.55, 24.69], [1.67, 5.12, 26.05], [-9.18, 7.98, 26.06], [-8.42, 6.56, 26.04], [0.42, 4.07, 25.93], [-7.94, 9.04, 25.91], [-8.34, 11.39, 27.41], [0.83, 1.73, 27.41], [-0.67, 3.29, 27.52], [-0.71, 3.27, 7.0], [-0.59, 8.32, 7.0], [-2.22, 4.79, 7.0], [-3.01, 5.12, 8.36], [0.2, 7.98, 8.36], [0.94, 6.55, 8.38], [-4.28, 4.08, 8.52], [-1.82, 2.46, 8.53], [-2.09, 5.02, 9.73], [-0.72, 8.08, 9.73], [-0.7, 3.28, 10.21], [-1.41, 6.55, 11.12], [-4.7, 4.84, 11.54], [-1.41, 1.71, 11.53], [-2.33, 1.82, 12.87], [-3.78, 4.73, 12.87], [-3.05, 3.28, 12.87], [-0.24, 7.29, 12.87], [-2.57, 5.81, 12.87], [-1.4, 1.72, 14.21], [-4.71, 4.83, 14.21], [-1.41, 6.55, 14.55], [-5.4, 3.28, 15.55], [-0.71, 8.11, 15.9], [-2.1, 5.0, 15.9], [-3.03, 5.1, 17.24], [0.21, 8.0, 17.24], [0.94, 6.55, 17.24], [-4.24, 4.02, 17.24], [-1.87, 2.53, 17.24], [-2.1, 5.0, 18.58], [-0.71, 8.11, 18.58], [-5.4, 3.28, 18.92], [-1.41, 6.55, 19.92], [-4.71, 4.83, 20.27], [-1.4, 1.72, 20.27], [-2.33, 1.82, 21.6], [-3.78, 4.73, 21.6], [-3.05, 3.28, 21.6], [-0.24, 7.29, 21.6], [-2.57, 5.81, 21.6], [-1.41, 1.71, 22.94], [-4.71, 4.83, 22.94], [-1.41, 6.56, 23.36], [-5.4, 3.28, 24.32], [-0.72, 8.11, 24.73], [-2.13, 5.0, 24.71], [-3.01, 5.11, 26.1], [0.19, 7.99, 26.1], [0.92, 6.55, 25.99], [-4.27, 4.06, 26.02], [-1.82, 2.46, 25.99], [-2.13, 4.86, 27.42], [-0.62, 8.25, 27.45], [-2.12, 9.79, 27.59], [-2.02, 6.08, 62.12], [-0.8, 3.81, 60.41], [0.18, 6.15, 58.37], [-2.21, 6.03, 56.7], [-1.01, 4.03, 54.97], [0.14, 6.03, 53.22], [-2.28, 6.19, 51.55], [-1.02, 3.92, 49.5], [0.01, 6.2, 47.79], [-2.16, 6.12, 44.63], [-0.92, 3.86, 42.92], [0.12, 6.18, 40.86], [-2.21, 6.03, 39.19], [-1.01, 4.03, 37.45], [0.14, 6.03, 35.71], [-2.37, 6.25, 34.06], [-1.09, 4.02, 32.07], [-0.14, 6.24, 30.25], [-5.63, 8.26, 62.12], [-4.4, 6.0, 60.41], [-3.42, 8.34, 58.37], [-5.81, 8.22, 56.7], [-4.61, 6.21, 54.97], [-3.47, 8.22, 53.22], [-5.88, 8.37, 51.55], [-4.62, 6.11, 49.5], [-3.59, 8.38, 47.79], [-5.76, 8.31, 44.63], [-4.52, 6.05, 42.92], [-3.48, 8.36, 40.86], [-5.81, 8.22, 39.19], [-4.61, 6.21, 37.45], [-3.47, 8.22, 35.71], [-5.94, 8.43, 33.98], [-4.78, 6.1, 31.96], [-3.7, 8.46, 30.21], [-5.47, 3.9, 62.12], [-0.95, 8.18, 60.41], [-3.27, 3.97, 58.37], [-5.66, 3.85, 56.7], [-1.16, 8.39, 54.97], [-3.31, 3.85, 53.22], [-5.73, 4.01, 51.55], [-1.18, 8.29, 49.5], [-3.43, 4.01, 47.79], [-5.61, 3.94, 44.63], [-1.07, 8.23, 42.92], [-3.33, 3.99, 40.86], [-5.66, 3.85, 39.19], [-1.16, 8.39, 37.45], [-3.31, 3.85, 35.71], [-5.75, 4.06, 34.01], [-1.34, 8.36, 31.92], [-3.64, 4.08, 30.25], [1.58, 3.9, 62.12], [-8.0, 8.18, 60.41], [-7.02, 10.52, 58.37], [1.39, 3.85, 56.7], [-8.21, 8.39, 54.97], [-7.07, 10.4, 53.22], [1.32, 4.01, 51.55], [-8.23, 8.29, 49.5], [-7.19, 10.57, 47.79], [1.44, 3.94, 44.63], [-8.12, 8.23, 42.92], [-7.08, 10.54, 40.86], [1.39, 3.85, 39.19], [-8.21, 8.39, 37.45], [-7.07, 10.4, 35.71], [1.22, 4.09, 33.97], [-8.26, 8.25, 32.07], [-7.31, 10.58, 30.45], [-9.07, 6.08, 62.12], [-4.55, 10.37, 60.41], [-6.87, 6.15, 58.37], [-9.26, 6.03, 56.7], [-4.77, 10.58, 54.97], [-6.91, 6.03, 53.22], [-9.33, 6.19, 51.55], [-4.78, 10.47, 49.5], [-7.04, 6.2, 47.79], [-9.21, 6.12, 44.63], [-4.67, 10.41, 42.92], [-6.93, 6.18, 40.86], [-9.26, 6.03, 39.19], [-4.77, 10.58, 37.45], [-6.91, 6.03, 35.71], [-9.39, 6.17, 34.04], [-4.84, 10.58, 31.95], [-7.19, 6.31, 30.2], [-1.87, 1.71, 62.12], [2.65, 6.0, 60.41], [0.34, 1.78, 58.37], [-2.05, 1.66, 56.7], [2.44, 6.21, 54.97], [0.29, 1.66, 53.22], [-2.13, 1.82, 51.55], [2.42, 6.11, 49.5], [0.17, 1.83, 47.79], [-2.0, 1.76, 44.63], [2.53, 6.05, 42.92], [0.28, 1.81, 40.86], [-2.05, 1.66, 39.19], [2.44, 6.21, 37.45], [0.29, 1.66, 35.71], [-2.18, 1.82, 34.04], [2.19, 6.28, 32.02], [-0.01, 2.01, 30.34]], "relaxed_positions_A": [[-2.12, 9.82, 7.0], [-5.29, 8.32, 7.0], [-6.92, 4.79, 7.0], [-7.71, 5.12, 8.36], [-4.5, 7.98, 8.36], [-3.76, 6.55, 8.38], [-5.69, 10.63, 8.52], [-3.23, 9.02, 8.53], [-6.79, 5.02, 9.73], [-5.42, 8.08, 9.73], [-5.4, 3.28, 10.21], [-6.11, 6.55, 11.12], [-6.11, 11.39, 11.54], [-2.82, 8.26, 11.53], [-3.73, 8.38, 12.87], [-5.19, 11.28, 12.87], [-4.46, 9.83, 12.87], [-4.94, 7.29, 12.87], [-7.27, 5.81, 12.87], [-2.81, 8.27, 14.21], [-6.12, 11.38, 14.21], [-6.11, 6.55, 14.55], [-6.81, 9.83, 15.55], [-5.41, 8.11, 15.9], [-6.8, 5.0, 15.9], [-7.73, 5.1, 17.24], [-4.49, 8.0, 17.24], [-3.76, 6.55, 17.24], [-5.65, 10.57, 17.24], [-3.28, 9.09, 17.24], [-6.8, 5.0, 18.58], [-5.41, 8.11, 18.58], [-6.81, 9.83, 18.92], [-6.11, 6.55, 19.92], [-6.12, 11.38, 20.27], [-2.81, 8.27, 20.27], [-3.73, 8.38, 21.6], [-5.19, 11.28, 21.6], [-4.46, 9.83, 21.6], [-4.94, 7.29, 21.6], [-7.27, 5.81, 21.6], [-2.8, 8.27, 22.94], [-6.11, 11.4, 22.94], [-6.11, 6.54, 23.31], [-6.79, 9.83, 24.22], [-5.41, 8.08, 24.69], [-6.77, 5.01, 24.71], [-7.7, 5.11, 26.06], [-4.51, 7.98, 26.06], [-3.76, 6.55, 26.09], [-5.68, 10.63, 25.92], [-3.25, 9.03, 25.95], [-6.9, 4.8, 27.44], [-5.37, 8.28, 27.4], [-6.85, 9.82, 27.42], [-6.82, 9.82, 7.0], [0.82, 1.76, 7.0], [-8.33, 11.34, 7.0], [1.69, 5.12, 8.36], [-9.2, 7.98, 8.36], [-8.46, 6.55, 8.38], [0.42, 4.08, 8.52], [-7.93, 9.02, 8.53], [-8.2, 11.57, 9.73], [0.69, 1.53, 9.73], [-6.81, 9.83, 10.21], [3.29, 6.55, 11.12], [-0.0, 4.84, 11.54], [-7.52, 8.26, 11.53], [-8.43, 8.38, 12.87], [0.92, 4.73, 12.87], [1.65, 3.28, 12.87], [-9.64, 7.29, 12.87], [2.13, 5.81, 12.87], [-7.51, 8.27, 14.21], [-0.01, 4.83, 14.21], [0.0, 0.0, 14.55], [-0.7, 3.28, 15.55], [0.69, 1.55, 15.9], [-8.21, 11.55, 15.9], [1.67, 5.1, 17.24], [-9.19, 8.0, 17.24], [-8.46, 6.55, 17.24], [0.46, 4.02, 17.24], [-7.98, 9.09, 17.24], [-8.21, 11.55, 18.58], [0.69, 1.55, 18.58], [-0.7, 3.28, 18.92], [0.0, 0.0, 19.92], [-0.01, 4.83, 20.27], [-7.51, 8.27, 20.27], [-8.43, 8.38, 21.6], [0.92, 4.73, 21.6], [-9.16, 9.83, 21.6], [-9.64, 7.29, 21.6], [2.13, 5.81, 21.6], [-7.5, 8.26, 22.93], [-0.02, 4.84, 22.93], [3.29, 6.55, 23.3], [-0.72, 3.28, 24.23], [0.68, 1.53, 24.67], [-8.19, 11.57, 24.68], [1.68, 5.11, 26.02], [-9.19, 7.98, 26.01], [-8.43, 6.55, 26.05], [0.42, 4.07, 25.87], [-7.93, 9.03, 25.86], [-8.34, 11.34, 27.39], [0.83, 1.75, 27.37], [-0.67, 3.28, 27.43], [-0.71, 3.27, 7.0], [-0.59, 8.32, 7.0], [-2.22, 4.79, 7.0], [-3.01, 5.12, 8.36], [0.2, 7.98, 8.36], [0.94, 6.55, 8.38], [-4.28, 4.08, 8.52], [-1.82, 2.46, 8.53], [-2.09, 5.02, 9.73], [-0.72, 8.08, 9.73], [-0.7, 3.28, 10.21], [-1.41, 6.55, 11.12], [-4.7, 4.84, 11.54], [-1.41, 1.71, 11.53], [-2.33, 1.82, 12.87], [-3.78, 4.73, 12.87], [-3.05, 3.28, 12.87], [-0.24, 7.29, 12.87], [-2.57, 5.81, 12.87], [-1.4, 1.72, 14.21], [-4.71, 4.83, 14.21], [-1.41, 6.55, 14.55], [-5.4, 3.28, 15.55], [-0.71, 8.11, 15.9], [-2.1, 5.0, 15.9], [-3.03, 5.1, 17.24], [0.21, 8.0, 17.24], [0.94, 6.55, 17.24], [-4.24, 4.02, 17.24], [-1.87, 2.53, 17.24], [-2.1, 5.0, 18.58], [-0.71, 8.11, 18.58], [-5.4, 3.28, 18.92], [-1.41, 6.55, 19.92], [-4.71, 4.83, 20.27], [-1.4, 1.72, 20.27], [-2.33, 1.82, 21.6], [-3.78, 4.73, 21.6], [-3.05, 3.28, 21.6], [-0.24, 7.29, 21.6], [-2.57, 5.81, 21.6], [-1.4, 1.71, 22.94], [-4.71, 4.83, 22.94], [-1.41, 6.56, 23.31], [-5.4, 3.27, 24.27], [-0.73, 8.1, 24.71], [-2.11, 5.02, 24.69], [-3.0, 5.12, 26.06], [0.19, 7.99, 26.06], [0.93, 6.55, 26.04], [-4.27, 4.07, 25.96], [-1.82, 2.47, 25.93], [-2.14, 4.83, 27.4], [-0.61, 8.29, 27.43], [-2.11, 9.81, 27.49], [-2.05, 6.06, 62.05], [-0.82, 3.8, 60.33], [0.16, 6.14, 58.29], [-2.23, 6.02, 56.63], [-1.03, 4.01, 54.89], [0.11, 6.02, 53.15], [-2.3, 6.18, 51.48], [-1.04, 3.91, 49.43], [-0.01, 6.18, 47.72], [-2.18, 6.11, 44.56], [-0.94, 3.85, 42.84], [0.1, 6.16, 40.79], [-2.23, 6.02, 39.11], [-1.03, 4.01, 37.38], [0.11, 6.02, 35.63], [-2.39, 6.27, 33.96], [-1.08, 4.03, 31.98], [-0.13, 6.29, 30.12], [-5.65, 8.25, 62.05], [-4.42, 5.98, 60.33], [-3.44, 8.32, 58.29], [-5.83, 8.2, 56.63], [-4.63, 6.19, 54.89], [-3.49, 8.2, 53.15], [-5.91, 8.36, 51.48], [-4.65, 6.09, 49.43], [-3.61, 8.37, 47.72], [-5.78, 8.29, 44.56], [-4.54, 6.03, 42.84], [-3.5, 8.34, 40.79], [-5.83, 8.2, 39.11], [-4.63, 6.19, 37.38], [-3.49, 8.2, 35.63], [-5.94, 8.44, 33.92], [-4.8, 6.1, 31.9], [-3.74, 8.47, 30.1], [-5.49, 3.88, 62.05], [-0.97, 8.17, 60.33], [-3.29, 3.95, 58.29], [-5.68, 3.83, 56.63], [-1.19, 8.38, 54.89], [-3.33, 3.83, 53.15], [-5.75, 3.99, 51.48], [-1.2, 8.27, 49.43], [-3.46, 4.0, 47.72], [-5.63, 3.92, 44.56], [-1.09, 8.21, 42.84], [-3.35, 3.98, 40.79], [-5.68, 3.83, 39.11], [-1.19, 8.38, 37.38], [-3.33, 3.83, 35.63], [-5.77, 4.04, 33.94], [-1.36, 8.39, 31.79], [-3.62, 4.13, 30.14], [1.56, 3.88, 62.05], [-8.02, 8.17, 60.33], [-7.05, 10.51, 58.29], [1.37, 3.83, 56.63], [-8.24, 8.38, 54.89], [-7.09, 10.38, 53.15], [1.3, 3.99, 51.48], [-8.25, 8.27, 49.43], [-7.21, 10.55, 47.72], [1.42, 3.92, 44.56], [-8.14, 8.21, 42.84], [-7.11, 10.53, 40.79], [1.37, 3.83, 39.11], [-8.24, 8.38, 37.38], [-7.09, 10.38, 35.63], [1.22, 4.08, 33.92], [-8.25, 8.25, 31.98], [-7.36, 10.63, 30.38], [-9.09, 6.06, 62.05], [-4.58, 10.35, 60.33], [-6.89, 6.14, 58.29], [-9.28, 6.02, 56.63], [-4.79, 10.56, 54.89], [-6.93, 6.02, 53.15], [-9.35, 6.18, 51.48], [-4.8, 10.46, 49.43], [-7.06, 6.18, 47.72], [-9.23, 6.11, 44.56], [-4.7, 10.4, 42.84], [-6.95, 6.16, 40.79], [-9.28, 6.02, 39.11], [-4.79, 10.56, 37.38], [-6.93, 6.02, 35.63], [-9.41, 6.18, 33.97], [-4.87, 10.58, 31.84], [-7.2, 6.33, 30.08], [-1.89, 1.7, 62.05], [2.63, 5.98, 60.33], [0.32, 1.77, 58.29], [-2.08, 1.65, 56.63], [2.42, 6.19, 54.89], [0.27, 1.65, 53.15], [-2.15, 1.81, 51.48], [2.4, 6.09, 49.43], [0.15, 1.81, 47.72], [-2.02, 1.74, 44.56], [2.51, 6.03, 42.84], [0.26, 1.79, 40.79], [-2.08, 1.65, 39.11], [2.42, 6.19, 37.38], [0.27, 1.65, 35.63], [-2.2, 1.84, 33.96], [2.16, 6.29, 31.96], [0.0, 2.01, 30.28]], "largest_force_eV_per_A": 0.06}, "run_times": ["structure search with the learned potential PET-MAD and D3 (273 atoms): 512 s on 16 vCPUs (Intel Xeon).", "r²SCAN+rVV10 potentials and edges of a bulk crystal in our DFT code (11 atoms): 4 s on 16 vCPUs (AMD EPYC).", "HSE06 band edges of a bulk crystal in our DFT code (11 atoms): 17 s on 16 vCPUs (AMD EPYC).", "r²SCAN+rVV10 potentials and edges of a bulk crystal in our DFT code (9 atoms): 9 s on 16 vCPUs (AMD EPYC).", "HSE06 band edges of a bulk crystal in our DFT code (9 atoms): 17 s on 16 vCPUs (AMD EPYC).", "r²SCAN+rVV10 relaxation of a slab in our DFT code, 2 runs (273 atoms): 2,648 to 3,860 s each on 60 vCPUs (AMD EPYC, Intel Xeon).", "r²SCAN+rVV10 single point of a slab in our DFT code (273 atoms): 2,793 s on 60 vCPUs (Intel Xeon).", "r²SCAN+rVV10 relaxation of a slab in our DFT code (165 atoms): 608 s on 16 vCPUs (Intel Xeon).", "r²SCAN+rVV10 single point of a slab in our DFT code (165 atoms): 362 s on 16 vCPUs (AMD EPYC).", "r²SCAN+rVV10 relaxation of a slab in our DFT code (108 atoms): 206 s on 16 vCPUs (AMD EPYC).", "r²SCAN+rVV10 single point of a slab in our DFT code (108 atoms): 198 s on 16 vCPUs (Intel Xeon)."]}